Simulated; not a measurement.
{"material": "perovskite SrHfO₃ with 6 Ca for Sr in 8 formula units, with its cations in a quasi-random order, stress-free", "wanted": "its energy against competing phases", "series": ["perovskite SrMO₃ with 6 Ca for Sr in 8 formula units, with its cations in a quasi-random order, stress-free: M changes", "perovskite SrHfO₃ with 6 M for Sr in 8 formula units, with its cations in a quasi-random order, stress-free: M changes", "perovskite SrHfO₃ with n times 1 Ca for Sr, with its cations in a quasi-random order, stress-free: the share changes", "perovskite AHfO₃ with 6 Ca for A in 8 formula units, with its cations in a quasi-random order, stress-free: A changes"], "method": "Plane-wave PAW DFT in VASP 6.6.1 (a patched build, r10), at 0 K and without spin, in a neutral periodic cell, Sr₂Ca₆Hf₈O₂₄. It has a cutoff of 600 eV, mostly the GW potentials, a correction for Pulay stress, and 8 k-points, moved a quarter of a step off Γ. Its cations' order is the one in that cell whose pair correlations are nearest to a random alloy's. The learned potential PET-MAD searched for distortions from 34 shaken starts, and PBEsol relaxed its lowest 2 minima and went on from the lowest. As the cell repeats, its remaining Sr atoms form endless rows of sites under 4 Å apart. Each functional relaxed the atoms and the lattice itself, and went on downhill wherever a vibration at Γ was unstable, alone or with a strain, whose stiffness was taken from the learned potential. So only distortions with this cell's period were tried. Each other phase has its own search and relaxations, in a cell and on a k-mesh of its own. HSE06's energies are for the r²SCAN+rVV10 structures, as PBEsol's on a fine k-mesh plus the hybrid's change from it on a coarse one.", "definitions": "A formula unit is that of the undoped host, SrHfO₃, with its share of any added or missing atoms. Energies have no zero-point or thermal part, and no surfaces. A cell's framework is the bonds of the cations on Hf's sites, up to 1.3 times each one's mean length. The cell counts as its phase while it keeps most of the ideal framework's bonds, gains few others, and keeps roughly its shape, so it may be tilted, distorted, or rebuilt around a dopant. Coordinations are Hoppe's effective ones. Other compounds of these elements, which weren't tried, may lie lower.", "known_errors": ["These energies have no check against measurements for such oxides.", "In four cases, finer k-meshes moved these energies by up to 1.5 meV per formula unit (6% of that difference), and HSE06's by up to 4 meV (1% of that one).", "A doped cell is one arrangement, and not an average over them. So the arrangement, and the cell's shape, can decide the sign of a change, and of a trend with the share.", "The learned potential slightly favours polar forms. Of the first 135 cells that were searched again from another seed, two ended lower, by 1 and 4 meV per formula unit. "], "a_formula_unit_could_split_into": {"perovskite SrHfO₃": 0.25, "perovskite CaHfO₃": 0.75}, "its energy over the compounds into which it could split, in meV per formula unit": {"r²SCAN+rVV10": 41.6, "PBEsol": 35.4, "LDA": 37.9, "HSE06": 38.7, "methods_agree_on_the_sign": "yes"}, "each_phase_in_r²SCAN+rVV10": {"perovskite": {"space_group": "P2_1/m", "a_b_c_A": [4.01, 4.003, 3.997], "volume_per_formula_unit_A3": 64.15, "mean_bond_A_and_coordination": {"Ca": [2.466, 6.5], "Sr": [2.581, 7.2], "Hf": [2.079, 6.0]}, "framework's_bonds": {"ideal": 48, "lost": 0, "new": 0}, "largest_shift_from_an_ideal_site_A": 0.62, "HSE06_gap_eV": 6.09}, "perovskite SrHfO₃": {"space_group": "Pnma", "a_b_c_A": [4.078, 4.078, 4.071], "volume_per_formula_unit_A3": 67.69, "mean_bond_A_and_coordination": {"Sr": [2.687, 8.2], "Hf": [2.078, 6.0]}, "framework's_bonds": {"ideal": 24, "lost": 0, "new": 0}, "largest_shift_from_an_ideal_site_A": 0.41, "HSE06_gap_eV": 5.86}, "perovskite CaHfO₃": {"space_group": "Pnma", "a_b_c_A": [3.98, 3.98, 3.971], "volume_per_formula_unit_A3": 62.87, "mean_bond_A_and_coordination": {"Ca": [2.443, 6.4], "Hf": [2.079, 6.0]}, "framework's_bonds": {"ideal": 24, "lost": 0, "new": 0}, "largest_shift_from_an_ideal_site_A": 0.62, "HSE06_gap_eV": 6.17}}, "run_times": ["a search with the learned potential PET-MAD, 3 runs (20 to 40 atoms): 56 to 184 s each on 16 vCPUs (AMD EPYC, Intel Xeon).", "PBEsol relaxation in VASP, 3 runs (40 atoms): 227 to 362 s each on 32 vCPUs (AMD EPYC).", "PBEsol forces on displaced atoms in VASP, 5 runs (40 atoms): 1,085 to 1,857 s each on 32 vCPUs (AMD EPYC, Intel Xeon).", "r²SCAN+rVV10 relaxation in VASP (40 atoms): 866 s on 32 vCPUs (AMD EPYC).", "PBEsol permittivity and Born charges by perturbation theory in VASP, 2 runs (40 atoms): 942 to 1,498 s each on 32 vCPUs (AMD EPYC, Intel Xeon).", "r²SCAN+rVV10 forces on displaced atoms in VASP, 3 runs (40 atoms): 1,022 to 1,173 s each on 32 vCPUs (AMD EPYC).", "r²SCAN+rVV10 relaxation under constant forces in VASP (40 atoms): 1,316 s on 32 vCPUs (AMD EPYC).", "r²SCAN+rVV10 levels on a fine mesh in VASP (40 atoms): 631 s on 32 vCPUs (AMD EPYC).", "PBEsol relaxation under constant forces in VASP (40 atoms): 383 s on 32 vCPUs (AMD EPYC).", "PBEsol levels on a fine mesh in VASP, 2 runs (40 atoms): 351 to 818 s each on 32 vCPUs (AMD EPYC, Intel Xeon).", "LDA relaxation in VASP (40 atoms): 385 s on 32 vCPUs (AMD EPYC).", "LDA forces on displaced atoms in VASP, 3 runs (40 atoms): 266 to 658 s each on 32 vCPUs (AMD EPYC, Intel Xeon).", "LDA permittivity and Born charges by perturbation theory in VASP (40 atoms): 1,496 s on 32 vCPUs (Intel Xeon).", "LDA relaxation under constant forces in VASP (40 atoms): 346 s on 32 vCPUs (AMD EPYC).", "LDA levels on a fine mesh in VASP (40 atoms): 540 s on 32 vCPUs (AMD EPYC).", "HSE06 single point in VASP, 3 runs (20 to 40 atoms): 391 to 893 s each on 32 vCPUs (AMD EPYC).", "dielectric-dependent hybrid single point in VASP (40 atoms): 994 s on 32 vCPUs (Intel Xeon).", "PBEsol relaxation in VASP, 4 runs (20 atoms): 111 to 195 s each on 16 vCPUs (AMD EPYC, Intel Xeon).", "PBEsol forces on displaced atoms in VASP, 4 runs (20 atoms): 451 to 791 s each on 16 vCPUs (AMD EPYC, Intel Xeon).", "r²SCAN+rVV10 relaxation in VASP, 2 runs (20 atoms): 703 to 967 s each on 16 vCPUs (AMD EPYC).", "PBEsol permittivity and Born charges by perturbation theory in VASP, 2 runs (20 atoms): 519 to 544 s each on 16 vCPUs (AMD EPYC).", "r²SCAN+rVV10 forces on displaced atoms in VASP, 4 runs (20 atoms): 689 to 811 s each on 16 vCPUs (AMD EPYC).", "LDA relaxation in VASP, 2 runs (20 atoms): 231 to 301 s each on 16 vCPUs (AMD EPYC).", "LDA forces on displaced atoms in VASP, 5 runs (20 atoms): 120 to 584 s each on 16 vCPUs (AMD EPYC).", "PBEsol levels on a fine mesh in VASP, 2 runs (20 atoms): 204 to 229 s each on 16 vCPUs (AMD EPYC)."]}